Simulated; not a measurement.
{"title": "Diffusion of Zn through NbO-type WN, as an interstitial", "series": ["Guests in NbO-type WN, between the sites", "Zn in conducting nitrides, between the sites"], "method": "Plane-wave PAW DFT in our DFT code, in a neutral periodic cell of the ideal crystal, of fixed size, at 0 K, with no zero-point energy or spin–orbit coupling. The learned potentials PET-MAD-S 1.6 and PET-OMat-S 1.0 proposed starting structures, and give none of the values. r²SCAN relaxed them with quicker settings: a 2×2×2 k-mesh, a smearing of 0.2 eV, coarser grids, larger cores for a host's late metals, and plane waves that fade out around 390 eV. r²SCAN's energies are single points at those structures, on a 6×6×6 mesh (interpolated from a coarser one) with that cutoff at 510 eV and a search for lower electronic and magnetic states, and are extrapolated from a smearing of 0.1 eV to none. PBEsol, RPBE and optB86b-vdW gave single points on the coarse mesh, with spin only where r²SCAN has moments and with those structures stretched to each one's own lattice, and take r²SCAN's correction for the mesh.", "search": "As the barrier was high, each potential led a search of its own. In the one that is kept, the potential found 30 forms and tried 139 paths between them. Over both, r²SCAN made 40 relaxations, screened the saddles that could matter by single points, and made 7 climbing-image elastic bands, from bent starts. No saddle's vibrations were calculated. The search lets the guest push out a host atom that stays near, but adds no other defect to the ideal crystal. This is diffusion through the perfect lattice, while in a real film grain boundaries are often much faster.", "definitions": "The migration barrier is the highest saddle of the lowest path found on which the guest can travel without end, over the defect's lowest form. The highest saddle over the guest's own element is the solution energy plus the barrier. The guest comes from hexagonal close-packed Zn. A relaxation volume is by how much the defect would swell a free crystal, and directions are on the conventional cell's three axes.", "known_errors": "Interstitials' barriers in compounds haven't been checked against measurements. In tests, a final mesh 1.6 times as dense moved 9 barriers by 0.01 eV on average (0.4% of their size, and 0.03 eV at most), and 21 vacancies' formation energies by 0.03 eV on average (1.4% of their size, and 0.13 eV at most). Cells of twice the size moved 14 barriers by 0.09 eV on average (3.0% of their size, and 0.39 eV at most), and 12 vacancies' formation energies by 0.07 eV on average (2.3% of their size, and 0.29 eV at most). VASP in our DFT code's place moved 7 barriers by 0.01 eV on average (0.3% of their size, and 0.02 eV at most), and 4 vacancies' formation energies by 0.01 eV on average (0.3% of their size, and 0.02 eV at most). The search can miss a lower path or form. Of 53 routes that a test searched again, twice as hard and with other potentials, 4 ended with a saddle or a resting form over 0.1 eV lower, and 2 with one that much higher, by up to 23% of the barrier. ", "host": {"name": "NbO-type WN", "structure": "NbO type, which is rock salt with ordered vacancies on a quarter of both sites", "space_group": "Pm-3m (221)", "r²SCAN lattice constants, Å": [4.101, 4.101, 4.101], "r²SCAN bulk modulus, GPa": 371, "supercell": "96 sites, at least 11.6 Å from their images", "formation energy, eV per atom": {"r²SCAN": -0.48, "PBEsol": -0.55, "RPBE": -0.24, "optB86b-vdW": -0.54}, "r²SCAN mean Bader charges, e": {"W": 1.51, "N": -1.51}, "r²SCAN chemical potentials, in eV from the pure elements'": {"W-rich": {"W": 0.0, "N": -0.96}, "N-rich": {"W": -0.96, "N": 0.0}}}, "values": {"migration barrier, eV": {"r²SCAN": 5.31, "PBEsol": 5.14, "RPBE": 4.82, "optB86b-vdW": 4.95}, "solution energy, eV": {"r²SCAN": 1.55, "PBEsol": 1.61, "RPBE": 1.94, "optB86b-vdW": 1.64}, "highest saddle over the guest's own element, eV": {"r²SCAN": 6.86, "PBEsol": 6.75, "RPBE": 6.76, "optB86b-vdW": 6.59}, "directions": "That barrier is for travel in all three dimensions.", "agreement": "r²SCAN, PBEsol, RPBE and optB86b-vdW put the migration barrier from 4.82 to 5.31 eV, a spread of 9% of r²SCAN's value."}, "rates": {"about": "Each is log₁₀ of a rate in s⁻¹, as ν exp(−E/kT) with that functional's energy. ν is 5.3 THz, the frequency in a sine-shaped well of the limiting hop's r²SCAN height, length and mass. That leaves out the entropy and the number of equivalent hops, which can add two or more decades, and an error of 0.1 eV is 0.75 decades at 400 °C.", "one interstitial's passages over the highest saddle": {"100 °C": {"r²SCAN": -59.0, "PBEsol": -56.7, "RPBE": -52.4, "optB86b-vdW": -54.1}, "400 °C": {"r²SCAN": -27.0, "PBEsol": -25.8, "RPBE": -23.4, "optB86b-vdW": -24.3}, "800 °C": {"r²SCAN": -12.2, "PBEsol": -11.4, "RPBE": -9.9, "optB86b-vdW": -10.5}}}, "the lowest form, in r²SCAN": {"form": "The guest lies off the sites, 2.05 Å from the nearest.", "guest's nearest atoms' distances, Å": {"N": [2.08, 2.08, 2.08, 2.08, 2.08, 2.08]}, "guest's Bader charge, e": 1.22, "guest's Bader volume, Å³": 7.2, "guest's moment, μB": 0.0, "relaxation volume, Å³": 7.8, "atoms around the guest (x y z from it, Å)": "N -2.08 0.00 0.00; N 2.08 0.00 0.00; N 0.00 2.08 0.00; N 0.00 -2.08 0.00; N 0.00 0.00 -2.08; N 0.00 0.00 2.08; W 0.00 -2.05 2.10; W -2.05 0.00 -2.10; W 0.00 2.05 2.10; W 2.05 0.00 -2.10; W -2.10 2.10 0.00; W 2.10 2.10 0.00; W -2.10 -2.10 0.00; W 2.10 -2.10 0.00; W 0.00 -2.14 -2.09; W 2.14 0.00 2.09; W -2.14 0.00 2.09; W 0.00 2.14 -2.09"}, "the highest saddle, in r²SCAN": {"on a hop in which": "the guest moves 2.94 Å", "guest's nearest atoms' distances, Å": {"W": [2.34, 2.34, 2.36, 2.36], "N": [2.87, 2.87, 2.87, 2.87, 2.93, 2.93, 2.93, 2.93, 3.02]}, "guest's Bader charge, e": -0.17, "guest's Bader volume, Å³": 13.3, "guest's moment, μB": 0.0, "relaxation volume, Å³": 16.4, "atoms around the guest (x y z from it, Å)": "W -0.06 -2.34 0.00; W 2.34 0.06 0.00; W -2.36 -0.06 0.00; W 0.06 2.36 0.00; N -0.05 -2.03 2.03; N -0.05 -2.03 -2.03; N 2.03 0.05 -2.03; N 2.03 0.05 2.03; N -2.11 0.05 2.03; N -2.11 0.05 -2.03; N -0.05 2.11 2.03; N -0.05 2.11 -2.03; N -2.14 2.14 0.00; W 2.01 -2.00 -2.01; W 2.01 -2.01 2.01"}, "path": {"about": "Energies here are r²SCAN's with the quicker settings, over form A, which is the lowest with the final ones. These hops can be repeated without end, and each round advances the guest by 4.1 Å along [0 1 0] on average.", "forms": {"A": {"energy, eV": 0.0, "form": "The guest lies off the sites, 2.05 Å from the nearest."}, "B": {"energy, eV": 2.24, "form": "The guest lies off the sites, 1.47 Å from the nearest. Empty or shared site: N (1.5 Å from the guest). An atom of N (3.3 Å from the guest) lies off the sites, 2.2 Å from an atom of W."}}, "hops": [{"from": "A", "to": "B", "in which": "an atom of N moves 2.9 Å", "top, eV": 5.02}, {"from": "B", "to": "B", "in which": "the guest moves 2.94 Å", "top, eV": 5.49}, {"from": "B", "to": "A", "in which": "an atom of N moves 2.9 Å", "top, eV": 5.02}]}, "run_times": ["r²SCAN relaxation of the perfect supercell, in our DFT code (96 atoms): 46 s on 16 vCPUs (AMD EPYC).", "r²SCAN single points at the full cutoff, on the fine mesh with a search for lower electronic states, and on the coarse mesh, in our DFT code, 3 runs (96 to 97 atoms): 579 to 1,258 s each on 16 vCPUs (AMD EPYC, Intel Xeon).", "single points in PBEsol, RPBE, optB86b-vdW, in our DFT code, 2 runs (96 to 97 atoms): 85 to 1,108 s each on 8 vCPUs (AMD EPYC, Intel Xeon).", "relaxations of a reference crystal or molecule in each functional, in our DFT code, 8 runs (1 to 6 atoms): 7 to 15 s each on 8 vCPUs (AMD EPYC).", "a search for forms and paths with the learned potential PET-OMat-S 1.0, which only proposes structures, 2 runs (97 atoms): 819 to 854 s each on 8 vCPUs (Intel Xeon).", "a stretch of the search for the lowest path, which is many r²SCAN relaxations and elastic bands, in our DFT code, 2 runs (97 atoms): 1,493 to 1,505 s each on 16 vCPUs (AMD EPYC).", "a search for forms and paths with the learned potential PET-MAD-S 1.6, which only proposes structures (97 atoms): 1,948 s on 8 vCPUs (Intel Xeon)."]}